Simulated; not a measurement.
{"series": "Wet etching by H₂O₂ with HF, as an oxidant, with 3 further water molecules: Ge(GeH₃)–GeH₃, with H or OH on the centre", "what_changes": "the number of OH groups on the centre", "about": "These values are gathered from the members' own records, and the series may have further members that aren't given here. A pair of members is compared in the methods that have both. The methods disagree on it if two put it in opposite orders, each by more than any stated margin, and it's otherwise too close to tell if one is within that margin. Signs are counted likewise. A percentage is null where the mean size is within the margin. Agreement between methods doesn't show that they're right.", "quantities": [{"quantity": "the free-energy barrier at 25 °C, in kJ/mol, as the largest rise from the separate reactants, their complex or an intermediate", "methods_and_checks": ["Each cluster is a free molecule, whose name gives the bond that breaks after a dash, or as atoms 1 and 2 of its SMILES, and one step's rate isn't a film's etch rate. The functionals' values are def2-TZVPD single points by PySCF 2.15.1, in SMD water unless another continuum is named, on B3LYP-D4's structures, which a learned potential proposed, and with B3LYP-D4's vibrations. Any CCSD(T) is Psi4 1.11's DLPNO, with MP2's correction to the basis limit and ωB97M-V's solvation. The separate reactants are the cluster alone, and the etchant with its waters, each at 1 mol/L but for water, which is pure. Every method's barrier is along the path whose top is the lowest found by ωB97M-V, though it may start from a minimum beside that path, and every method's highest free energy is on that same path, which needn't be the lowest by the other methods. These calculations missed their check against measurements. ωB97M-V's barriers are 13 kJ/mol (17%) off on average for molecules in water, and order 49 of 53 clearly different pairs rightly, but its differences are about as far off as the measured ones are large. Against films' etch rates it's 27 kJ/mol (30%) off for Si, Ge and their compounds, and 44 (54%) too low for metals' oxides. It orders only 24 of 35 clear pairs of films rightly, and wrongly makes nitride faster than silica in dilute HF, and Ge slower than Si in H₂O₂.", "In our oxidations by peroxides, ωB97M-V is on average 14 kJ/mol (about 12% of the barrier) above CCSD(T) at 100 highest saddles whose O–O is over 1.7 Å, by up to 49, but on average level with it at 292 shorter ones. So a barrier with a long O–O is probably too high, and its choice between two mechanisms with unlike O–O lengths is unreliable.", "The products' complex is the lowest oxidised form that was found, which may lie further steps beyond the last saddle.", "The etchant's parts start together, and the cost of bringing them together from a dilute bath is left out."], "members": [{"member": "GeH₂(GeH₃)–GeH₃", "note": "Oxidation in one step. Its zero leaves out the coming together of HF and H₂O₂ from a dilute bath, whose free energy is +10 kJ/mol by ωB97M-V at 1 mol/L, from three waters round each. Its record lists a doubt.", "ωB97M-V": 165.7, "PBE0-D3(BJ)": 142.0, "r²SCAN-D4": 101.0, "LC-ωPBE-D3(BJ)": 192.4, "ωB97M-V in C-PCM": 168.1}, {"member": "GeH(GeH₃)(OH)–GeH₃", "note": "Oxidation in several steps. Its zero leaves out the coming together of HF and H₂O₂ from a dilute bath, whose free energy is +10 kJ/mol by ωB97M-V at 1 mol/L, from three waters round each.", "ωB97M-V": 134.8, "PBE0-D3(BJ)": 123.2, "r²SCAN-D4": 92.9, "LC-ωPBE-D3(BJ)": 154.1, "ωB97M-V in C-PCM": 135.0}], "agreement": {"margin": 4.0, "all methods": {"on_each_member's_sign": {"agree": 2, "disagree": 0}, "on_each_pair's_order": {"agree": 1, "disagree": 0}}, "PBE0-D3(BJ) against ωB97M-V": {"on_each_member's_sign": {"agree": 2, "disagree": 0}, "on_each_pair's_order": {"agree": 1, "disagree": 0}, "mean_difference": -17.6, "mean_absolute_difference_as_percent_of_the_mean_size": 11.7, "mean_absolute_difference_in_changes_between_members_as_percent_of_their_mean_size": 39.2}, "r²SCAN-D4 against ωB97M-V": {"on_each_member's_sign": {"agree": 2, "disagree": 0}, "on_each_pair's_order": {"agree": 1, "disagree": 0}, "mean_difference": -53.3, "mean_absolute_difference_as_percent_of_the_mean_size": 35.5, "mean_absolute_difference_in_changes_between_members_as_percent_of_their_mean_size": 73.8}, "LC-ωPBE-D3(BJ) against ωB97M-V": {"on_each_member's_sign": {"agree": 2, "disagree": 0}, "on_each_pair's_order": {"agree": 1, "disagree": 0}, "mean_difference": 23.0, "mean_absolute_difference_as_percent_of_the_mean_size": 15.3, "mean_absolute_difference_in_changes_between_members_as_percent_of_their_mean_size": 23.9}, "ωB97M-V in C-PCM against ωB97M-V": {"on_each_member's_sign": {"agree": 2, "disagree": 0}, "on_each_pair's_order": {"agree": 1, "disagree": 0}, "mean_difference": 1.3, "mean_absolute_difference_as_percent_of_the_mean_size": 0.9, "mean_absolute_difference_in_changes_between_members_as_percent_of_their_mean_size": 7.1}}}, {"quantity": "the path's highest free energy above the separate reactants at 25 °C, in kJ/mol", "methods_and_checks": ["Each cluster is a free molecule, whose name gives the bond that breaks after a dash, or as atoms 1 and 2 of its SMILES, and one step's rate isn't a film's etch rate. The functionals' values are def2-TZVPD single points by PySCF 2.15.1, in SMD water unless another continuum is named, on B3LYP-D4's structures, which a learned potential proposed, and with B3LYP-D4's vibrations. Any CCSD(T) is Psi4 1.11's DLPNO, with MP2's correction to the basis limit and ωB97M-V's solvation. The separate reactants are the cluster alone, and the etchant with its waters, each at 1 mol/L but for water, which is pure. Every method's barrier is along the path whose top is the lowest found by ωB97M-V, though it may start from a minimum beside that path, and every method's highest free energy is on that same path, which needn't be the lowest by the other methods. These calculations missed their check against measurements. ωB97M-V's barriers are 13 kJ/mol (17%) off on average for molecules in water, and order 49 of 53 clearly different pairs rightly, but its differences are about as far off as the measured ones are large. Against films' etch rates it's 27 kJ/mol (30%) off for Si, Ge and their compounds, and 44 (54%) too low for metals' oxides. It orders only 24 of 35 clear pairs of films rightly, and wrongly makes nitride faster than silica in dilute HF, and Ge slower than Si in H₂O₂.", "In our oxidations by peroxides, ωB97M-V is on average 14 kJ/mol (about 12% of the barrier) above CCSD(T) at 100 highest saddles whose O–O is over 1.7 Å, by up to 49, but on average level with it at 292 shorter ones. So a barrier with a long O–O is probably too high, and its choice between two mechanisms with unlike O–O lengths is unreliable.", "The products' complex is the lowest oxidised form that was found, which may lie further steps beyond the last saddle.", "The etchant's parts start together, and the cost of bringing them together from a dilute bath is left out."], "members": [{"member": "GeH₂(GeH₃)–GeH₃", "ωB97M-V": 165.7, "PBE0-D3(BJ)": 142.0, "r²SCAN-D4": 101.0, "LC-ωPBE-D3(BJ)": 192.4, "ωB97M-V in C-PCM": 168.1}, {"member": "GeH(GeH₃)(OH)–GeH₃", "ωB97M-V": 134.8, "PBE0-D3(BJ)": 123.2, "r²SCAN-D4": 92.9, "LC-ωPBE-D3(BJ)": 154.1, "ωB97M-V in C-PCM": 135.0}], "agreement": {"margin": 4.0, "all methods": {"on_each_member's_sign": {"agree": 2, "disagree": 0}, "on_each_pair's_order": {"agree": 1, "disagree": 0}}, "PBE0-D3(BJ) against ωB97M-V": {"on_each_member's_sign": {"agree": 2, "disagree": 0}, "on_each_pair's_order": {"agree": 1, "disagree": 0}, "mean_difference": -17.6, "mean_absolute_difference_as_percent_of_the_mean_size": 11.7, "mean_absolute_difference_in_changes_between_members_as_percent_of_their_mean_size": 39.2}, "r²SCAN-D4 against ωB97M-V": {"on_each_member's_sign": {"agree": 2, "disagree": 0}, "on_each_pair's_order": {"agree": 1, "disagree": 0}, "mean_difference": -53.3, "mean_absolute_difference_as_percent_of_the_mean_size": 35.5, "mean_absolute_difference_in_changes_between_members_as_percent_of_their_mean_size": 73.8}, "LC-ωPBE-D3(BJ) against ωB97M-V": {"on_each_member's_sign": {"agree": 2, "disagree": 0}, "on_each_pair's_order": {"agree": 1, "disagree": 0}, "mean_difference": 23.0, "mean_absolute_difference_as_percent_of_the_mean_size": 15.3, "mean_absolute_difference_in_changes_between_members_as_percent_of_their_mean_size": 23.9}, "ωB97M-V in C-PCM against ωB97M-V": {"on_each_member's_sign": {"agree": 2, "disagree": 0}, "on_each_pair's_order": {"agree": 1, "disagree": 0}, "mean_difference": 1.3, "mean_absolute_difference_as_percent_of_the_mean_size": 0.9, "mean_absolute_difference_in_changes_between_members_as_percent_of_their_mean_size": 7.1}}}]}